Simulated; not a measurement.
{"property": "segregation of a dopant, solute or vacancy to a planar fault", "host": "BN", "host_structure": "zinc-blende", "fault": "intrinsic stacking fault on (1 1 1)", "guest": "In on a site of B, neutral", "series": ["Guests on sites of B at the intrinsic stacking fault on (1 1 1) in zinc-blende BN"], "definition": "A segregation energy is that of the cell with the guest at a site, less that with it at the reference, 10.7 Å from the fault's middle. A negative one means that the fault binds the guest. The record is for this charge alone, which needn't be the stable one.", "method": "r²SCAN, with plane waves and PAW, in a fixed periodic cell of 264 sites, in which the faults lie 23 Å apart and the guest 8.8 Å from its images. The learned potential PET-MAD, which knows no charge, relaxed 24 starts, with the guest or its neighbours pushed off each site. r²SCAN relaxed every atom, from each ideal site, shaken and without symmetry. The plane waves faded out smoothly about a cutoff of 510 eV, with Gaussian smearing of 0.01 eV, and energies are taken to zero width. The k-mesh was 3×3×1, shifted off Γ. The DFT code's search for lower electronic states ran on each final structure, and included magnetic ones. HSE06 and PBEsol repeated the main sites as single points on r²SCAN's structures, at 480 and 480 eV. The structures were scaled by 0.999 for PBEsol, which brings the pure host to that functional's own volume. There is no spin–orbit coupling, and no vibration or temperature. Neighbours are listed out to 1.91 Å, or to 1.22 times the nearest one's distance if that is more.", "known_errors": "No segregation energy has been checked against a measurement. Wider or longer cells moved ten guests' energies by 0.003 eV (3%) on average, and at most by 0.019. A search with about three times the starts, and harder shakes, changed one of 32 cases drawn at random by over 0.01 eV: an interstitial H, by 0.08. None of those guests had a lone pair.", "segregation_energy_on_the_site_nearest_the_fault's_middle_eV": {"r2SCAN": -0.579, "HSE06": -0.552, "PBEsol": -0.527}, "agreement": "The methods agree on the sign. They span 0.052, or 9% of their mean size.", "sites": [{"height_ang": 0.26, "segregation_energy_eV": {"r2SCAN": -0.579, "HSE06": -0.552, "PBEsol": -0.527}, "r2SCAN": {"without_the_guest": {"stacking": "hexagonal", "neighbours_ang": "3 N at 1.566, 1 N at 1.574", "bader_charge_e": 2.26}, "neighbours_ang": "1 N at 1.915, 3 N at 1.928", "move_off_the_site_ang": 0.02, "bader_charge_e": 1.7, "gap_on_a_mesh_that_misses_the_band_edges_eV": 5.22}}, {"height_ang": -1.84, "segregation_energy_eV": {"r2SCAN": -0.197, "HSE06": -0.189, "PBEsol": -0.188}, "r2SCAN": {"without_the_guest": {"stacking": "hexagonal", "neighbours_ang": "3 N at 1.564, 1 N at 1.575", "bader_charge_e": 2.26}, "neighbours_ang": "1 N at 1.908, 3 N at 1.915", "move_off_the_site_ang": 0.02, "bader_charge_e": 1.68, "gap_on_a_mesh_that_misses_the_band_edges_eV": 5.23}}, {"height_ang": 2.36, "segregation_energy_eV": {"r2SCAN": -0.332}, "r2SCAN": {"without_the_guest": {"stacking": "cubic", "neighbours_ang": "4 N at 1.564", "bader_charge_e": 2.27}, "neighbours_ang": "1 N at 1.916, 3 N at 1.925", "move_off_the_site_ang": 0.0, "bader_charge_e": 1.71, "gap_on_a_mesh_that_misses_the_band_edges_eV": 5.21}}, {"height_ang": -3.93, "segregation_energy_eV": {"r2SCAN": 0.048}, "r2SCAN": {"without_the_guest": {"stacking": "cubic", "neighbours_ang": "4 N at 1.563", "bader_charge_e": 2.26}, "neighbours_ang": "4 N at 1.911", "move_off_the_site_ang": 0.01, "bader_charge_e": 1.68, "gap_on_a_mesh_that_misses_the_band_edges_eV": 5.24}}, {"height_ang": -10.18, "segregation_energy_eV": {"r2SCAN": 0.0}, "r2SCAN": {"without_the_guest": {"stacking": "cubic", "neighbours_ang": "4 N at 1.563", "bader_charge_e": 2.26}, "neighbours_ang": "4 N at 1.913", "move_off_the_site_ang": 0.02, "bader_charge_e": 1.68, "gap_on_a_mesh_that_misses_the_band_edges_eV": 5.27}}, {"height_ang": 10.7, "role": "the reference", "stands_at_eV": 0.0, "r2SCAN": {"without_the_guest": {"stacking": "cubic", "neighbours_ang": "4 N at 1.563", "bader_charge_e": 2.26}, "neighbours_ang": "4 N at 1.913", "move_off_the_site_ang": 0.02, "bader_charge_e": 1.68, "gap_on_a_mesh_that_misses_the_band_edges_eV": 5.27}}], "change_in_the_fault's_energy_for_each_percent_of_those_sites_mJ_per_m2": {"about": "It's an estimate for dilute guests spread at random, with no segregation. One part sums the energies on the 4 atomic planes of B nearest the fault, and is uncertain by about 0.6, from the reference alone. The other is from the fault's own stress, as each per cent changes the lattice by +0.45%, taken as alike along all axes.", "r2SCAN": -17.8, "its_parts": {"from_the_sites": -30.1, "from_the_lattice": 12.3}}, "relaxation_volume_at_the_reference_from_the_cell's_pressure_r2SCAN_ang3": 15.9, "clean_fault_r2SCAN": {"energy_mJ_per_m2": 208, "expansion_along_the_normal_ang": 0.037, "volume_for_each_site_ang3": 5.89}, "perfect_crystal_r2SCAN": {"space_group": "F-43m (216)", "unstrained_cell_to_which_the_indices_refer": {"a_ang": 3.61, "b_ang": 3.61, "c_ang": 3.61, "alpha": 90.0, "beta": 90.0, "gamma": 90.0}, "bulk_modulus_at_fixed_shape_and_sites_GPa": 391, "unstrained_gap_eV": 5.0}, "structures_r2SCAN": {"about": "The atoms are those nearest the guest, in Å from it, with z along the fault's normal.", "cell_ang": [[7.657, -4.421, 0.0], [0.0, 8.842, 0.0], [0.0, 0.0, 22.962]], "at_a_height_of_0.26_ang": ["In 0.000 0.000 0.000", "N 0.000 0.000 1.915", "N -1.565 -0.904 -0.672", "N 0.000 1.807 -0.672", "N 1.565 -0.904 -0.672", "N 0.000 0.000 -2.628", "B 1.280 2.296 -0.042", "B 2.629 -0.040 -0.042", "B -1.349 -2.257 -0.042", "B 1.349 -2.257 -0.042", "B -2.629 -0.040 -0.042", "B -1.280 2.296 -0.042", "B -1.295 -0.748 2.183", "B 0.000 1.495 2.183", "B 1.295 -0.748 2.183", "B -1.348 -0.778 -2.171", "B 0.000 1.556 -2.171", "B 1.348 -0.778 -2.171"], "at_the_reference": ["In 0.000 0.000 0.000", "N 0.000 0.000 1.911", "N 1.554 0.897 -0.663", "N 0.000 -1.794 -0.663", "N -1.554 0.897 -0.663", "B 1.344 2.258 -0.042", "B 2.627 0.035 -0.042", "B -1.283 -2.293 -0.042", "B 1.283 -2.293 -0.042", "B -2.627 0.035 -0.042", "B -1.344 2.258 -0.042", "B -1.292 -0.746 2.169", "B 1.292 -0.746 2.169", "B 0.000 1.492 2.169", "B 1.340 0.774 -2.159", "B 0.000 -1.548 -2.159", "B -1.340 0.774 -2.159"]}, "run_times": ["r²SCAN relaxation of the perfect crystal, in the DFT code (2 atoms): 6 s on 8 vCPUs (AMD EPYC).", "r²SCAN relaxation of a fault, with single points of it and of the perfect crystal, in the DFT code (22 atoms): 34 s on 16 vCPUs (AMD EPYC).", "a search of a guest's sites and forms on the learned potential PET-MAD (264 atoms): 311 s on 16 vCPUs (AMD EPYC).", "r²SCAN runs of the wide cell without a guest, in the DFT code, 2 runs (264 atoms): 20 to 66 s each on 16 vCPUs (AMD EPYC).", "r²SCAN relaxation and single point of a guest at one site, in the DFT code, 6 runs (264 atoms): 197 to 332 s each on 16 vCPUs (AMD EPYC).", "HSE06 single points on r²SCAN's structures, in the DFT code (264 atoms): 58 s on one H100.", "PBEsol search for the perfect crystal's volume, in the DFT code (2 atoms): 4 s on 8 vCPUs (AMD EPYC).", "PBEsol single points on r²SCAN's structures, in the DFT code, 3 runs (264 atoms): 94 to 104 s each on 16 vCPUs (AMD EPYC)."]}